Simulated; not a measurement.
{"material": "Fm-3m TiC(100) on I4₁/amd ZrSiO₄(110)", "family": "metals on semiconductors and insulators", "design": {"substrate": "ZrSiO4", "film": "TiC", "fit": 1}, "method": "One abrupt interface between two stoichiometric slabs in vacuum, at 0 K, with the film strained to the substrate. Indices are on the axes of each space group's standard setting. Each crystal was relaxed beforehand in r²SCAN+rVV10 in VASP. The learned potential PET-MAD ranked its faces and endings, and with D3 chose the arrangement, and but for magnetic metals and some other magnets set the film's thinning and inner displacements and each slab's far face, which DFT holds as they are. r²SCAN+rVV10 in our DFT code (PAW, 480 eV, dipole correction) relaxed up to 6 Å on each side of the interface, and the same atoms of each slab alone, for up to three pairs of endings. The values are those of the pair with the highest work of separation less the cost of its two cuts, which is the potential's less what the bare slabs gain in DFT. Band edges are those of the unstrained bulk crystals in HSE06, plus any spin–orbit shift from r²SCAN in VASP, lined up by the atoms' potentials in each slab's middle, and followed to the interface along any field there.", "check_against_measurements": {"summary": "The barriers were compared with published measurements on 249 pairs, whatever face was measured and with a pair's two barriers related by its measured gap, and were 0.45 eV off for electrons and 0.53 for holes (root mean square), with the largest misses on wide gaps. Their differences between two substrates under one metal beat predicting none, though for electrons only narrowly without the gaps of over 5 eV, but those between two metals on one substrate didn't: they were 0.44 eV off against 0.38, though 70% of those measured at 0.2 eV or more had the right sign. The works were compared with those of 62 pairs, mostly from liquid drops on ceramics or glass and then raised by 28% (the median by which the solid metals' calculated surface energies exceed their liquids' measured surface tensions), and were 0.76 J/m² too high on average, most of all on nitrides, SiC and diamond, and their differences were worse than predicting none (1.04 against 0.54 J/m²). The dipole is unchecked. Where two metals' barriers were calculated to differ by 0.65 eV or more, the measured difference was typically a third of that, so a ranking of metals is the calculation's, and may not hold in real contacts. The 25 electron barriers that were calculated at 0.6 eV or less, with 1.5 eV or more for holes, were 0.5 eV too low on average. About a fifth of the library was added after this comparison: most of its magnets, ordered alloys and semimetals, every crystal of over 24 atoms, and those with Pr, Nd or a noble gas. Eleven electron barriers with those metals, seven of them Cr's, were then 0.77 eV off, or 0.43 without Cr on BN, which was 2.2 eV too low. Three more were stopped unfinished.", "properties": {"electron barrier": {"bar": "missed, with an error in a change of substrate of 0.63 eV, against a bar of 0.40 and 1.31 for predicting no change", "least_change_taken_as_resolved": "0.65 eV"}, "hole barrier": {"bar": "missed, with an error in a change of substrate of 0.80 eV, against a bar of 0.40 and 1.71 for predicting no change", "least_change_taken_as_resolved": "0.8 eV"}}, "failed": {"a barrier's change between two metals on one substrate": "an error of 0.44 eV, against a bar of 0.40 and 0.38 for predicting no change", "work of separation": "an error in a change of 1.04 J/m², against a bar of 0.45 and 0.54 for predicting no change"}}, "warnings": ["Nothing tests how far the two crystals would react in time, or whether this interface could be grown. Other faces, endings or oxygen contents can give very different values."], "caution": "Some of these results are doubtful; see the notes after them.", "substrate": {"formula": "ZrSiO4", "space_group": "I4_1/amd", "lattice_lengths_A": [6.605, 6.605, 5.99], "face": "(110)", "cells_in_the_ending": 1, "outer_planes_before_relaxing": "O₂, ZrSi at 0.9 Å, O₂ at 1.7 Å, O₂ at 2.3 Å", "on_the_relaxed_bare_face": "each element's outermost atom lies at a depth of 0.0 Å for O, 0.8 Å for Si and 1.0 Å for Zr", "hse06_gap_eV": 6.49, "r2scan_rvv10_gap_without_spin_orbit_coupling_eV": 5.27, "spin_orbit_coupling_included": true, "bare_ionisation_energy_eV": 9.27, "bare_electron_affinity_eV": 2.78}, "film": {"formula": "TiC", "space_group": "Fm-3m", "lattice_lengths_A": [4.326, 4.326, 4.326], "face": "(100)", "cells_in_the_ending": 1, "outer_planes_before_relaxing": "TiC, TiC at 2.2 Å", "on_the_relaxed_bare_face": "each element's outermost atom lies at a depth of 0.0 Å for C and 0.1 Å for Ti", "note": "The lattice lengths are the unstrained crystal's, and the bare levels the strained film's.", "bare_work_function_eV": 4.58}, "fit": "6 cells of TiC(100) on 2 of ZrSiO₄(110), with [011] along [001], in 56.0 Å² and 168 atoms; the film is strained by +1.8% and −2.1% in the plane and +0.3% along its normal", "values": {"electron_barrier_eV": 2.08, "hole_barrier_eV": 4.41, "work_of_separation_J_per_m2": 0.92, "shortest_distance_across_A": 2.15, "interface_dipole_eV": -0.27}, "standard_errors": {}, "definitions": {"electron_barrier_eV": "The substrate's conduction edge less the Fermi level.", "hole_barrier_eV": "The Fermi level less the substrate's valence edge.", "work_of_separation_J_per_m2": "The energy to part the interface into two relaxed slabs, with the film still strained.", "shortest_distance_across_A": "The shortest distance between an atom of the substrate and one of the film.", "interface_dipole_eV": "How far joining raises the film's levels against the substrate's, from where a common vacuum level puts them."}, "search": ["the learned potential PET-MAD, with D3's dispersion, relaxed 32 placings, and has a work of separation of 1.18 J/m² for this one", "ZrSiO₄ ends, before relaxing and in one cell of its face, in O₂, ZrSi at 0.9 Å, O₂ at 1.7 Å, O₂ at 2.3 Å", "TiC ends, before relaxing and in one cell of its face, in TiC, TiC at 2.2 Å"], "other_endings": [], "bonding": "shortest distance across 2.15 Å (Ti–O, the film's atom first); contacts within 1.17 times their covalent radii and 0.7 Å of both atoms' shortest: Ti–O 7.1 per nm² at 2.15–2.17 Å, C–Zr 1.8 per nm² at 2.59 Å", "structure": {"cell_A": [[3.233, 5.042, 0.0], [-7.864, 5.042, 0.0], [0.0, 0.0, 44.8]], "symbols": "O O Zr Si O O O O Zr Si O O O O Zr Si O O O O Zr Si O O O O Zr Si O O O O Zr Si O O O O Zr Si O O O O Zr Si O O O O Zr Si O O O O Zr Si O O O O Zr Si O O O O Zr Si O O O O Zr Si O O O O Zr Si O O O O Zr Si O O O O Zr Si O O Ti C Ti C Ti C Ti C Ti C Ti C Ti C Ti C Ti C Ti C Ti C Ti C Ti C Ti C Ti C Ti C Ti C Ti C Ti C Ti C Ti C Ti C Ti C Ti C Ti C Ti C Ti C Ti C Ti C Ti C Ti C Ti C Ti C Ti C Ti C Ti C", "substrate_atoms": 96, "positions_from_the_learned_potential_A": [[-3.67, 6.14, 6.93], [-0.95, 3.94, 6.91], [0.46, 5.04, 7.96], [-1.16, 2.52, 7.72], [-4.83, 7.28, 8.66], [0.18, 2.82, 8.67], [-6.54, 5.46, 9.36], [1.9, 4.63, 9.37], [1.62, 2.52, 10.19], [-2.32, 5.04, 10.22], [-0.14, 1.36, 11.08], [-4.49, 8.72, 11.07], [0.6, 3.68, 11.67], [-5.23, 6.41, 11.67], [-1.16, 2.52, 12.54], [0.46, 5.04, 12.54], [-0.85, 4.6, 13.4], [-3.79, 5.48, 13.4], [-4.94, 8.0, 14.01], [0.31, 2.08, 14.01], [-2.32, 5.04, 14.87], [1.62, 2.52, 14.87], [1.47, 3.89, 15.73], [-6.1, 6.2, 15.73], [-3.33, 6.2, 16.35], [-1.3, 3.89, 16.35], [-5.09, 5.04, 17.21], [-1.16, 2.52, 17.21], [-4.78, 7.12, 18.07], [0.15, 2.96, 18.07], [-6.56, 5.48, 18.68], [1.93, 4.6, 18.68], [1.62, 2.52, 19.54], [-2.32, 5.04, 19.54], [-0.15, 1.36, 20.43], [-4.48, 8.72, 20.43], [0.58, 3.7, 21.02], [-5.21, 6.38, 21.02], [-1.18, 2.55, 21.87], [0.42, 5.05, 21.9], [-0.89, 4.61, 22.74], [-3.74, 5.48, 22.74], [-4.92, 7.9, 23.32], [0.29, 2.19, 23.31], [3.23, 5.04, 24.1], [1.62, 2.52, 24.2], [1.78, 3.89, 25.07], [-6.42, 6.2, 25.07], [-1.35, 1.09, 6.93], [-3.26, 8.98, 6.91], [-5.09, 5.04, 7.96], [-3.47, 7.56, 7.72], [-2.51, 2.24, 8.66], [-2.13, 7.86, 8.67], [-0.99, 5.46, 9.36], [-3.65, 4.63, 9.37], [-3.93, 2.52, 10.19], [3.23, 5.04, 10.22], [-2.45, 6.4, 11.08], [-2.18, 3.68, 11.07], [-4.95, 3.68, 11.67], [0.32, 6.41, 11.67], [-3.47, 7.56, 12.54], [-5.09, 5.04, 12.54], [-6.39, 4.6, 13.4], [1.76, 5.48, 13.4], [-2.63, 2.96, 14.01], [-2.0, 7.12, 14.01], [-4.63, 10.08, 14.87], [-0.7, 7.56, 14.87], [-4.08, 3.89, 15.73], [-0.55, 6.2, 15.73], [-1.01, 1.15, 16.35], [-3.62, 8.93, 16.35], [0.46, 5.04, 17.21], [-3.47, 7.56, 17.21], [-2.46, 2.08, 18.07], [-2.17, 8.0, 18.07], [-1.01, 5.48, 18.68], [-3.62, 4.6, 18.68], [-0.7, 7.56, 19.54], [-4.63, 10.08, 19.54], [-2.45, 6.4, 20.42], [-2.19, 3.68, 20.42], [-4.92, 3.64, 21.08], [0.29, 6.44, 21.08], [-3.45, 7.53, 21.87], [-5.05, 5.03, 21.9], [-6.38, 4.61, 22.76], [1.75, 5.48, 22.76], [-2.56, 2.94, 23.52], [-2.07, 7.14, 23.52], [-2.32, 5.04, 24.28], [-0.7, 7.56, 24.34], [-4.15, 4.03, 24.95], [-0.48, 6.05, 24.95], [0.3, 3.36, 37.78], [-1.82, 2.94, 37.89], [-1.82, 2.94, 35.69], [0.3, 3.36, 35.71], [0.3, 3.36, 33.55], [-1.82, 2.94, 33.56], [-1.81, 2.94, 31.39], [0.3, 3.36, 31.39], [0.31, 3.38, 29.24], [-1.81, 2.95, 29.23], [-1.78, 2.94, 27.19], [0.25, 3.35, 27.13], [-4.94, 6.72, 37.78], [0.81, 1.26, 37.89], [0.81, 1.26, 35.69], [-4.94, 6.72, 35.71], [-4.94, 6.72, 33.55], [0.81, 1.26, 33.56], [0.81, 1.26, 31.39], [-4.94, 6.72, 31.39], [-4.95, 6.7, 29.24], [-7.06, 6.29, 29.23], [-7.05, 6.31, 27.1], [-4.89, 6.73, 27.13], [-2.32, 5.04, 37.78], [-4.44, 4.62, 37.89], [-4.44, 4.62, 35.69], [-2.32, 5.04, 35.71], [-2.32, 5.04, 33.55], [-4.44, 4.62, 33.56], [-4.44, 4.62, 31.38], [-2.32, 5.04, 31.38], [-2.32, 5.04, 29.25], [-4.43, 4.62, 29.21], [-4.44, 4.57, 26.98], [-2.32, 5.04, 26.81], [1.92, 5.88, 37.78], [-0.2, 5.46, 37.89], [-0.2, 5.46, 35.69], [1.92, 5.88, 35.71], [1.92, 5.88, 33.55], [-0.2, 5.46, 33.56], [-0.2, 5.46, 31.38], [1.92, 5.88, 31.38], [1.92, 5.87, 29.24], [-0.2, 5.46, 29.21], [-0.2, 5.51, 26.98], [-1.28, 0.88, 27.01], [-3.32, 9.24, 37.78], [2.42, 3.78, 37.89], [2.42, 3.78, 35.69], [-3.32, 9.24, 35.71], [-3.32, 9.24, 33.55], [2.42, 3.78, 33.56], [2.42, 3.78, 31.39], [-3.32, 9.24, 31.38], [-6.56, 4.21, 29.24], [2.42, 3.79, 29.23], [2.42, 3.78, 27.1], [-3.35, 9.21, 27.01], [-0.7, 7.56, 37.78], [-2.82, 7.14, 37.89], [-2.82, 7.14, 35.69], [-0.7, 7.56, 35.71], [-0.7, 7.56, 33.55], [-2.82, 7.14, 33.56], [-2.82, 7.14, 31.39], [-0.7, 7.56, 31.4], [-0.7, 7.56, 29.24], [-2.82, 7.13, 29.23], [-2.86, 7.15, 27.19], [-0.7, 7.56, 27.18]], "relaxed_positions_A": [[-3.67, 6.14, 6.93], [-0.95, 3.94, 6.91], [0.46, 5.04, 7.96], [-1.16, 2.52, 7.72], [-4.83, 7.28, 8.66], [0.18, 2.82, 8.67], [-6.54, 5.46, 9.36], [1.9, 4.63, 9.37], [1.62, 2.52, 10.19], [-2.32, 5.04, 10.22], [-0.14, 1.36, 11.08], [-4.49, 8.72, 11.07], [0.6, 3.68, 11.67], [-5.23, 6.41, 11.67], [-1.16, 2.52, 12.54], [0.46, 5.04, 12.54], [-0.85, 4.6, 13.4], [-3.79, 5.48, 13.4], [-4.94, 8.0, 14.01], [0.31, 2.08, 14.01], [-2.32, 5.04, 14.87], [1.62, 2.52, 14.87], [1.47, 3.89, 15.73], [-6.1, 6.2, 15.73], [-3.33, 6.2, 16.35], [-1.3, 3.89, 16.35], [-5.09, 5.04, 17.21], [-1.16, 2.52, 17.21], [-4.78, 7.12, 18.07], [0.15, 2.96, 18.07], [-6.56, 5.48, 18.68], [1.93, 4.6, 18.68], [1.62, 2.52, 19.54], [-2.32, 5.04, 19.54], [-0.15, 1.37, 20.41], [-4.48, 8.72, 20.41], [0.59, 3.7, 21.0], [-5.23, 6.38, 21.0], [-1.18, 2.54, 21.87], [0.43, 5.05, 21.89], [-0.89, 4.6, 22.71], [-3.74, 5.49, 22.71], [-4.91, 7.9, 23.31], [0.28, 2.19, 23.31], [3.23, 5.04, 24.12], [1.62, 2.52, 24.19], [1.77, 3.89, 25.05], [-6.41, 6.19, 25.05], [-1.35, 1.09, 6.93], [-3.26, 8.98, 6.91], [-5.09, 5.04, 7.96], [-3.47, 7.56, 7.72], [-2.51, 2.24, 8.66], [-2.13, 7.86, 8.67], [-0.99, 5.46, 9.36], [-3.65, 4.63, 9.37], [-3.93, 2.52, 10.19], [3.23, 5.04, 10.22], [-2.45, 6.4, 11.08], [-2.18, 3.68, 11.07], [-4.95, 3.68, 11.67], [0.32, 6.41, 11.67], [-3.47, 7.56, 12.54], [-5.09, 5.04, 12.54], [-6.39, 4.6, 13.4], [1.76, 5.48, 13.4], [-2.63, 2.96, 14.01], [-2.0, 7.12, 14.01], [-4.63, 10.08, 14.87], [-0.7, 7.56, 14.87], [-4.08, 3.89, 15.73], [-0.55, 6.2, 15.73], [-1.01, 1.15, 16.35], [-3.62, 8.93, 16.35], [0.46, 5.04, 17.21], [-3.47, 7.56, 17.21], [-2.46, 2.08, 18.07], [-2.17, 8.0, 18.07], [-1.01, 5.48, 18.68], [-3.62, 4.6, 18.68], [-0.7, 7.56, 19.54], [-4.63, 10.08, 19.54], [-2.45, 6.41, 20.4], [-2.18, 3.68, 20.4], [-4.92, 3.65, 21.05], [0.29, 6.43, 21.05], [-3.45, 7.54, 21.87], [-5.06, 5.04, 21.89], [-6.39, 4.6, 22.74], [1.75, 5.48, 22.74], [-2.55, 2.94, 23.49], [-2.08, 7.15, 23.49], [-2.32, 5.04, 24.24], [-0.7, 7.56, 24.32], [-4.13, 4.03, 24.93], [-0.5, 6.05, 24.93], [0.3, 3.36, 37.79], [-1.81, 2.94, 37.89], [-1.81, 2.94, 35.7], [0.3, 3.36, 35.72], [0.3, 3.36, 33.56], [-1.81, 2.94, 33.56], [-1.81, 2.94, 31.4], [0.3, 3.36, 31.4], [0.31, 3.38, 29.24], [-1.81, 2.95, 29.23], [-1.77, 2.93, 27.19], [0.26, 3.35, 27.11], [-4.94, 6.72, 37.79], [0.81, 1.26, 37.89], [0.81, 1.26, 35.7], [-4.94, 6.72, 35.72], [-4.94, 6.72, 33.56], [0.81, 1.26, 33.56], [0.81, 1.27, 31.4], [-4.94, 6.73, 31.4], [-4.94, 6.71, 29.24], [-7.05, 6.29, 29.23], [-7.05, 6.3, 27.1], [-4.89, 6.74, 27.12], [-2.32, 5.04, 37.79], [-4.44, 4.62, 37.89], [-4.44, 4.62, 35.7], [-2.32, 5.04, 35.72], [-2.32, 5.04, 33.56], [-4.44, 4.62, 33.56], [-4.44, 4.62, 31.39], [-2.32, 5.04, 31.37], [-2.32, 5.04, 29.27], [-4.43, 4.62, 29.21], [-4.42, 4.57, 27.01], [-2.32, 5.04, 26.84], [1.92, 5.88, 37.79], [-0.2, 5.46, 37.89], [-0.2, 5.46, 35.7], [1.92, 5.88, 35.72], [1.92, 5.88, 33.56], [-0.2, 5.46, 33.56], [-0.2, 5.47, 31.39], [1.92, 5.89, 31.38], [1.93, 5.87, 29.25], [-0.2, 5.46, 29.21], [-0.22, 5.51, 27.01], [-1.28, 0.88, 27.0], [-3.32, 9.24, 37.79], [2.42, 3.78, 37.89], [2.42, 3.78, 35.7], [-3.32, 9.24, 35.72], [-3.32, 9.25, 33.56], [2.42, 3.78, 33.56], [2.42, 3.78, 31.4], [-3.32, 9.24, 31.38], [-6.56, 4.22, 29.25], [2.41, 3.79, 29.23], [2.41, 3.79, 27.1], [-3.35, 9.21, 27.0], [-0.7, 7.56, 37.79], [-2.82, 7.14, 37.89], [-2.82, 7.14, 35.7], [-0.7, 7.56, 35.72], [-0.7, 7.56, 33.56], [-2.82, 7.14, 33.56], [-2.83, 7.15, 31.4], [-0.7, 7.56, 31.4], [-0.7, 7.56, 29.24], [-2.82, 7.13, 29.23], [-2.86, 7.15, 27.19], [-0.7, 7.56, 27.16]], "largest_force_eV_per_A": 0.058}, "notes_on_the_results": {"known_limit": "Against measurements of liquid metals on crystals with a gap, this method's works of separation did worse than predicting no change. They are those of ideal, clean faces, and can be many times the measured ones, above all on diamond, SiC and nitrides. "}, "run_times": ["structure search with the learned potential PET-MAD and D3 (168 atoms): 349 s on 16 vCPUs (AMD EPYC).", "r²SCAN+rVV10 potentials and edges of a bulk crystal in our DFT code (12 atoms): 5 s on 16 vCPUs (AMD EPYC).", "HSE06 band edges of a bulk crystal in our DFT code (12 atoms): 9 s on 16 vCPUs (AMD EPYC).", "r²SCAN+rVV10 relaxation of a slab in our DFT code, 3 runs (72 to 168 atoms): 49 to 445 s each on 16 vCPUs (AMD EPYC).", "r²SCAN+rVV10 single point of a slab in our DFT code, 3 runs (72 to 168 atoms): 49 to 345 s each on 16 vCPUs (AMD EPYC, Intel Xeon)."]}